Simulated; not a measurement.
{"formula": "HfNi6Al6", "space_group": "Immm", "property": "plasma frequency and Fermi velocity", "method": {"name": "r²SCAN", "program": "The DFT code and BoltzTraP2 26.3.1", "known_error": "In our tests on 28 metals, its plasma frequencies missed the measured ones by 13% in the median and were mostly too high, most of all in the magnets Fe and FeSn, at 1.7 and 2.6 times the measured."}, "notes": ["BoltzTraP2 interpolated the bands from 1408 irreducible k-points. The sums over the Fermi surface are at 300 K, without spin–orbit coupling. The plasma frequency is Drude's, unscreened. All electrons are taken to have one mean free path λ, which isn't calculated. Correlations that make electrons heavier are left out.", "These are the figures of the magnetic order that is given, and can change much with that order."], "caution": "The crystal's structure or ground state is in some doubt; see the notes after the results.", "structure": {"cell": {"a": 4.851, "b": 8.174, "c": 8.445}, "sites": [["Hf", "2a", 0, 0, 0], ["Ni", "4h", 0, 0.2671, 0.5], ["Ni", "8k", 0.25, 0.25, 0.25], ["Al", "4g", 0, 0.3374, 0], ["Al", "4i", 0, 0, 0.3447], ["Al", "4j", 0.5, 0, 0.1878]], "relaxed_in": "r²SCAN", "starting_structure": "a guess, made by putting other elements into another crystal's structure, and relaxing or resizing it with learned potentials"}, "values": {"plasma_frequency_eV": 3.38, "rms_fermi_velocity_1e5_m_per_s": 3.41, "resistivity_times_mean_free_path_1e-16_ohm_m2": 17.3, "lowest_plasma_frequency_eV": 2.48, "highest_plasma_frequency_eV": 4.69, "resistivity_times_mean_free_path_along_best_axis_1e-16_ohm_m2": 10.4, "resistivity_times_mean_free_path_along_worst_axis_1e-16_ohm_m2": 26.0, "spin_polarisation_of_current_percent": -2}, "ground_state": {"method": "r²SCAN", "program": "dft", "energy_above_hull_meV_per_atom": 86, "magnetic_order": "ferromagnetic", "kind_of_order_is_decided_in_this_method": false}, "notes_on_the_results": {"notes": ["The plasma frequency is 4.69 eV along b, 2.48 along a and 2.48 along c, with a root mean square of 3.38.", "The resistivity times λ is 10.4 × 10⁻¹⁶ Ω m² along b, 25.6 along a and 26.0 along c, with a harmonic mean of 17.3.", "The mean plasma frequency is 2.37 eV for the majority spin and 2.41 eV for the minority spin, which add in squares. In these sums the two spins have 0.32 and 0.16 states per eV and atom, with root-mean-square velocities of 2.93 and 4.20 × 10⁵ m/s. With one relaxation time, the current's spin polarisation is 2%, in favour of the minority spin.", "The remaining notes are on the crystal's structure and ground state.", "The magnetic order is undecided, since the lowest states are too close to rank with confidence. DFT often gives a metal weak moments that the real one lacks, so this one's may not be real."]}, "run_times": {"this_property": ["r²SCAN single point with band energies, 9 runs (13 atoms, 540 k-points, spin-polarised): from 26 s (bands at 89 k-points) to 70 s (bands at 469 k-points) on 16 vCPUs, summing to 7.3 min.", "BoltzTraP2, band interpolation and Boltzmann transport, 4 runs (13 atoms): from 4 s (11 bands, 89 irreducible k-points) to 13 s (12 bands, 1,408 irreducible k-points) on 4 vCPUs (Intel Xeon), summing to 29 s.", "Together these used 2.0 vCPU-hours."]}}